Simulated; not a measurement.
{"property": "migration barrier, by several methods", "host": "CsCl", "host_structure": "CsCl-type", "defect": "vacancy of Cs", "charge": -1, "unpaired_electrons": 0, "definition": "One hop of an atom of Cs into the fully charged vacancy, over the shortest distance between two sites of that element (in r²SCAN's perfect crystal, 4.14 Å), counted from the lower of its two ends. It had one elastic band, and no other path or form was sought, so it needn't be the barrier to long-range diffusion. That charge needn't be the stable one.", "in_every_method": "The structures are r²SCAN's, in fixed supercells on the host's r²SCAN lattice, and the other methods' values are at those. A method shares the doubts of those that it builds on. There is no zero-point, thermal or spin–orbit term, and the two functionals have no added dispersion term. The supercells have no spin polarisation. A charged cell has a uniform background, and no correction, which would nearly cancel in a barrier.", "check_against_measurements": "The measured barriers were in cubic halides, LiH, MgO and SrTiO₃, and all but one were under 1 eV, so they say little of other oxides, nitrides or higher charges, whose errors may be several times as large.", "methods": [{"method": "r²SCAN", "program": "dft", "how": "Plane-wave PAW DFT at 520 eV, in 250 sites. The structures were relaxed with Γ alone, and the value is from single points with one mean-value k-point.", "known_error": "It missed 18 measured barriers of vacancies in simple salts and oxides by 0.10 eV on average (at worst 0.34 too low).", "barrier_eV": 0.41, "energies_of_the_band's_images_as_relaxed_eV": [0.0, 0.09, 0.31, 0.41, 0.31, 0.08, 0.0]}, {"method": "HSE06", "program": "dft", "how": "r²SCAN's value, plus the change from r²SCAN to HSE06 in self-consistent single points, in 54 sites at 520 eV with one mean-value k-point.", "known_error": "It missed 18 measured barriers of vacancies in simple salts and oxides by 0.12 eV on average (at worst 0.38 too low).", "barrier_eV": 0.33}, {"method": "RPA+ on r²SCAN's orbitals", "program": "dft", "how": "r²SCAN's value, plus the change from r²SCAN to exact exchange with random-phase correlation and a local short-range correction, evaluated once on r²SCAN's orbitals. That is for the whole cell of 54 sites at 500 eV, without the cores' correlation, at the one k-point (½, ½, 0).", "known_error": "It missed 18 measured barriers of vacancies in simple salts and oxides by 0.09 eV on average (at worst 0.33 too low). Another k-point moved its change by up to 0.24 eV in a test with a small gap, and by 0.03 or less in four others.", "barrier_eV": 0.39, "each_run_with_its_scf": ["11.2 minutes on 32 vCPUs, with 16 GiB", "10.7 minutes on 32 vCPUs, with 16 GiB"]}, {"method": "RPA+ on HSE06's orbitals", "program": "dft", "how": "HSE06's value, plus the change from HSE06 to exact exchange with random-phase correlation and a local short-range correction, evaluated once on HSE06's orbitals. That is for the whole cell of 54 sites at 500 eV, without the cores' correlation, at the one k-point (½, ½, 0).", "known_error": "It missed 18 measured barriers of vacancies in simple salts and oxides by 0.09 eV on average (at worst 0.34 too low). Other k-points moved its change by up to 0.05 eV in five hops in Si and Ge.", "barrier_eV": 0.39, "each_run_with_its_scf": ["12.8 minutes on 32 vCPUs, with 20 GiB", "15.1 minutes on 32 vCPUs, with 20 GiB"]}, {"method": "CCSD(T) embedded in RPA+", "program": "dft", "how": "The value in RPA+ on HSE06's orbitals, plus the change when coupled cluster with singles, doubles and perturbative triples replaces it for 72 electrons on and around 1 Cs and 8 Cl, in the same cell and at the same k-point. It keeps about 8 to 11 virtual natural orbitals for each occupied one, with an MP2 correction for more. The rest of the crystal stays in RPA+.", "known_error": "It missed 18 measured barriers of vacancies in simple salts and oxides by 0.09 eV on average (at worst 0.34 too low). A larger region or more virtual orbitals moved it by up to 0.03 eV in five simple closed-shell hops.", "barrier_eV": 0.37, "each_run_with_its_scf_and_rpa": ["83.5 minutes on 60 vCPUs, with 50 GiB", "66.0 minutes on 60 vCPUs, with 52 GiB"]}], "warnings_in_those_runs": {"correlation_precision": "With these settings, the correlated method runs partly below double precision."}, "structures": {"about": "r²SCAN's places in the smaller cell, in Å, of the atoms near the change, at the minimum and then at the saddle, where like atoms are paired by nearness. A star marks CCSD(T)'s region.", "unit_cell_ang": [[4.14, 0.0, 0.0], [0.0, 4.14, 0.0], [0.0, 0.0, 4.14]], "supercell_ang": [[12.421, 0.0, 0.0], [0.0, 12.421, 0.0], [0.0, 0.0, 12.421]], "atoms": ["Cs* 0.00 0.00 0.00 → 0.00 0.00 -1.87", "Cl* 2.15 -2.15 -1.78 → 2.29 -2.29 -1.87", "Cl* 2.15 2.15 -1.79 → 2.28 2.28 -1.87", "Cl* -2.15 -2.15 -1.78 → -2.28 -2.28 -1.87", "Cl* -2.15 2.15 -1.79 → -2.28 2.28 -1.87", "Cl* 2.07 2.07 2.27 → 2.13 2.13 2.30", "Cl* 2.07 -2.07 2.27 → 2.13 -2.13 2.30", "Cl* -2.07 2.07 2.27 → -2.13 2.13 2.30", "Cl* -2.07 -2.07 2.27 → -2.13 -2.13 2.30"]}, "run_times": ["r²SCAN relaxation of the crystal, in the DFT code (2 atoms): 10 s on 16 vCPUs (AMD EPYC).", "r²SCAN relaxation, in the DFT code, 4 runs (53 to 249 atoms): 18 to 118 s each on 16 vCPUs (AMD EPYC).", "r²SCAN elastic band, in the DFT code, 2 runs (53 to 249 atoms): 35 to 332 s each on 32 vCPUs (AMD EPYC).", "r²SCAN single point, in the DFT code, 4 runs (53 to 249 atoms): 8 to 163 s each on 16 vCPUs (AMD EPYC).", "HSE06 single point, in the DFT code, 2 runs (53 atoms): 60 to 61 s each on 16 vCPUs (AMD EPYC).", "RPA+ single point on r²SCAN's orbitals, in the DFT code, 2 runs (53 atoms): 641 to 671 s each on 32 vCPUs (AMD EPYC).", "RPA+ single point on HSE06's orbitals, in the DFT code, 2 runs (53 atoms): 773 to 910 s each on 32 vCPUs (AMD EPYC).", "CCSD(T) within RPA+ single point on HSE06's orbitals, in the DFT code, 2 runs (53 atoms): 3,959 to 5,011 s each on 60 vCPUs (Intel Xeon)."]}